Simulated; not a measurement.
{"material": "Fm-3m Co₂FeAl(111) on Fm-3m K₂SnCl₆(111)", "family": "metals on semiconductors and insulators", "design": {"substrate": "K2SnCl6", "film": "Co2FeAl", "fit": 1}, "method": "One abrupt interface between two stoichiometric slabs in vacuum, at 0 K, with the film strained to the substrate. Indices are on the axes of each space group's standard setting. Each crystal was relaxed beforehand in r²SCAN+rVV10 in VASP. The learned potential PET-MAD ranked its faces and endings, and with D3 chose the arrangement, and but for magnetic metals and some other magnets set the film's thinning and inner displacements and each slab's far face, which DFT holds as they are. r²SCAN+rVV10 in our DFT code (PAW, 480 eV, dipole correction) relaxed up to 6 Å on each side of the interface, and the same atoms of each slab alone, for up to three pairs of endings. The values are those of the pair with the highest work of separation less the cost of its two cuts, which is the potential's less what the bare slabs gain in DFT. Band edges are those of the unstrained bulk crystals in HSE06, plus any spin–orbit shift from r²SCAN in VASP, lined up by the atoms' potentials in each slab's middle, and followed to the interface along any field there.", "check_against_measurements": {"summary": "The barriers were compared with published measurements on 249 pairs, whatever face was measured and with a pair's two barriers related by its measured gap, and were 0.45 eV off for electrons and 0.53 for holes (root mean square), with the largest misses on wide gaps. Their differences between two substrates under one metal beat predicting none, though for electrons only narrowly without the gaps of over 5 eV, but those between two metals on one substrate didn't: they were 0.44 eV off against 0.38, though 70% of those measured at 0.2 eV or more had the right sign. The works were compared with those of 62 pairs, mostly from liquid drops on ceramics or glass and then raised by 28% (the median by which the solid metals' calculated surface energies exceed their liquids' measured surface tensions), and were 0.76 J/m² too high on average, most of all on nitrides, SiC and diamond, and their differences were worse than predicting none (1.04 against 0.54 J/m²). The dipole is unchecked. Where two metals' barriers were calculated to differ by 0.65 eV or more, the measured difference was typically a third of that, so a ranking of metals is the calculation's, and may not hold in real contacts. The 25 electron barriers that were calculated at 0.6 eV or less, with 1.5 eV or more for holes, were 0.5 eV too low on average. About a fifth of the library was added after this comparison: most of its magnets, ordered alloys and semimetals, every crystal of over 24 atoms, and those with Pr, Nd or a noble gas. Eleven electron barriers with those metals, seven of them Cr's, were then 0.77 eV off, or 0.43 without Cr on BN, which was 2.2 eV too low. Three more were stopped unfinished.", "properties": {"electron barrier": {"bar": "missed, with an error in a change of substrate of 0.63 eV, against a bar of 0.40 and 1.31 for predicting no change", "least_change_taken_as_resolved": "0.65 eV"}, "hole barrier": {"bar": "missed, with an error in a change of substrate of 0.80 eV, against a bar of 0.40 and 1.71 for predicting no change", "least_change_taken_as_resolved": "0.8 eV"}}, "failed": {"a barrier's change between two metals on one substrate": "an error of 0.44 eV, against a bar of 0.40 and 0.38 for predicting no change", "work of separation": "an error in a change of 1.04 J/m², against a bar of 0.45 and 0.54 for predicting no change"}}, "known_limit": "Against measurements of liquid metals on crystals with a gap, this method's works of separation did worse than predicting no change. They are those of ideal, clean faces, and can be many times the measured ones, above all on diamond, SiC and nitrides. Our DFT code often warns that a k-mesh, which is shifted off Γ, lacks the crystal's symmetry. For 107 bulk crystals with that warning, the HSE06 gaps were within 0.1 eV of VASP's. Its effect on the slabs is untested.", "warnings": ["Nothing tests how far the two crystals would react in time, or whether this interface could be grown. Other faces, endings or oxygen contents can give very different values."], "caution": "Some of these results are doubtful; see the notes after them.", "substrate": {"formula": "K2SnCl6", "space_group": "Fm-3m", "lattice_lengths_A": [9.881, 9.881, 9.881], "face": "(111)", "cells_in_the_ending": 1, "outer_planes_before_relaxing": "KCl₃, Sn at 1.4 Å, KCl₃ at 2.8 Å", "on_the_relaxed_bare_face": "each element's outermost atom lies at a depth of 0.0 Å for Cl, 0.3 Å for K and 1.4 Å for Sn", "hse06_gap_eV": 3.7, "r2scan_rvv10_gap_without_spin_orbit_coupling_eV": 2.86, "spin_orbit_coupling_included": true, "bare_ionisation_energy_eV": 7.9, "bare_electron_affinity_eV": 4.2}, "film": {"formula": "Co2FeAl", "space_group": "Fm-3m", "lattice_lengths_A": [5.644, 5.644, 5.644], "face": "(111)", "cells_in_the_ending": 1, "outer_planes_before_relaxing": "Co, Fe at 0.8 Å, Co at 1.6 Å, Al at 2.4 Å", "on_the_relaxed_bare_face": "each element's outermost atom lies at a depth of 0.0 Å for Co, 0.8 Å for Fe and 2.4 Å for Al", "note": "The lattice lengths are the unstrained crystal's, and the bare levels the strained film's.", "bare_work_function_eV": 4.07}, "fit": "3 cells of Co₂FeAl(111) on 1 of K₂SnCl₆(111), with [11-2] along [10-1], in 42.3 Å² and 84 atoms; the film is strained by +1.1% and +1.1% in the plane and −1.2% along its normal", "values": {"electron_barrier_eV": -0.27, "hole_barrier_eV": 3.97, "work_of_separation_J_per_m2": 1.58, "shortest_distance_across_A": 2.37, "interface_dipole_eV": 0.14}, "standard_errors": {"electron_barrier_eV": 0.27, "hole_barrier_eV": 0.27, "interface_dipole_eV": 0.27}, "definitions": {"electron_barrier_eV": "The substrate's conduction edge less the Fermi level.", "hole_barrier_eV": "The Fermi level less the substrate's valence edge.", "work_of_separation_J_per_m2": "The energy to part the interface into two relaxed slabs, with the film still strained.", "shortest_distance_across_A": "The shortest distance between an atom of the substrate and one of the film.", "interface_dipole_eV": "How far joining raises the film's levels against the substrate's, from where a common vacuum level puts them.", "standard_errors": "Rough allowances for tied endings, a field in a slab, charge in r²SCAN's bands or a semimetal's gap on the k-mesh. They aren't statistical, and leave out the method's own error."}, "search": ["the learned potential PET-MAD, with D3's dispersion, relaxed 30 placings of 3 pairs of endings, and has a work of separation of 1.48 J/m² for this one", "K₂SnCl₆ ends, before relaxing and in one cell of its face, in KCl₃, Sn at 1.4 Å, KCl₃ at 2.8 Å", "Co₂FeAl ends, before relaxing and in one cell of its face, in Co, Fe at 0.8 Å, Co at 1.6 Å, Al at 2.4 Å", "the potential has no spin, and was given Ni in place of Co and Cr in place of Fe", "in the search, ferromagnetic Co₂FeAl kept its bulk's structure throughout"], "other_endings": ["in the same DFT with Co₂FeAl ending in Al, Co at 0.8 Å, Fe at 1.6 Å, Co at 2.4 Å, which ranks 0.49 J/m² behind: electron barrier −0.08 eV, hole barrier 3.78 eV, dipole +0.41 eV and work of separation 1.16 J/m², with a bare work function of 4.53 eV for Co₂FeAl and Al–Cl nearest across (its joined cell's furthest atom, of Cl, moved 1.63 Å; less sure, for charge in r²SCAN's own bands, a negative barrier, a rearranged joined cell and the start of a reaction or of mixing)", "in the same DFT with Co₂FeAl ending in Fe, Co at 0.8 Å, Al at 1.6 Å, Co at 2.4 Å, which ranks 0.54 J/m² behind: electron barrier 0.38 eV, hole barrier 3.32 eV, dipole −0.28 eV and work of separation 1.24 J/m², with a bare work function of 4.29 eV for Co₂FeAl and Fe–Cl nearest across (its joined cell's furthest atom, of Cl, moved 1.44 Å; less sure, for a rearranged joined cell and the start of a reaction or of mixing)"], "bonding": "shortest distance across 2.37 Å (Fe–Cl, the film's atom first); contacts within 1.17 times their covalent radii and 0.7 Å of both atoms' shortest: Fe–Cl 7.1 per nm² at 2.37 Å, Co–Cl 11.8 per nm² at 2.56–2.64 Å", "structure": {"cell_A": [[6.987, 0.0, 0.0], [-3.493, 6.051, 0.0], [0.0, 0.0, 48.0]], "symbols": "K Cl Cl Cl Sn Cl Cl Cl K K Cl Cl Cl Sn Cl Cl Cl K K Cl Cl Cl Sn Cl Cl Cl K K Cl Cl Cl Sn Cl Cl Cl K Al Co Fe Co Al Co Fe Co Al Co Fe Co Al Co Fe Co Al Co Fe Co Al Co Fe Co Al Co Fe Co Al Co Fe Co Al Co Fe Co Al Co Fe Co Al Co Fe Co Al Co Fe Co", "substrate_atoms": 36, "positions_from_the_learned_potential_A": [[-0.0, 4.03, 6.87], [5.24, 1.0, 6.56], [3.5, 4.04, 6.55], [1.74, 1.01, 6.56], [3.49, 6.05, 7.92], [-1.78, 5.07, 9.38], [-0.0, 1.97, 9.38], [1.79, 5.06, 9.38], [3.49, 2.02, 9.43], [0.0, 0.0, 12.25], [1.77, 3.01, 12.27], [3.49, 0.03, 12.27], [5.22, 3.01, 12.27], [3.49, 2.02, 13.67], [5.22, 1.02, 15.08], [3.49, 4.01, 15.08], [1.77, 1.02, 15.08], [0.0, 4.03, 15.1], [3.49, 2.02, 17.95], [-1.72, 5.03, 17.97], [-0.0, 2.04, 17.97], [1.72, 5.03, 17.97], [0.0, 4.03, 19.38], [1.72, 3.04, 20.79], [-0.0, 6.02, 20.79], [-1.72, 3.04, 20.79], [0.0, 0.0, 20.8], [-0.08, 3.99, 23.29], [5.33, 1.37, 24.03], [2.89, 3.96, 24.13], [1.85, 0.56, 23.92], [3.41, 6.04, 25.47], [-2.05, 4.49, 27.93], [0.41, 2.08, 27.95], [1.33, 5.41, 27.93], [3.35, 1.93, 26.41], [5.7, 1.95, 41.45], [3.37, 5.98, 40.64], [1.05, 1.95, 39.84], [5.7, 1.95, 39.03], [3.37, 5.98, 38.23], [1.05, 1.95, 37.42], [5.7, 1.95, 36.62], [3.37, 5.98, 35.81], [1.05, 1.95, 35.01], [5.7, 1.95, 34.2], [3.37, 5.98, 33.4], [1.05, 1.95, 32.59], [5.7, 1.95, 31.79], [3.37, 5.98, 30.98], [1.05, 1.95, 30.18], [5.7, 1.95, 29.37], [2.21, 3.97, 41.45], [3.37, 1.95, 40.64], [4.54, 3.97, 39.84], [2.21, 3.97, 39.03], [3.37, 1.95, 38.23], [4.54, 3.97, 37.42], [2.21, 3.97, 36.62], [3.37, 1.95, 35.81], [4.54, 3.97, 35.01], [2.21, 3.97, 34.2], [3.37, 1.95, 33.4], [4.54, 3.97, 32.59], [2.21, 3.97, 31.79], [3.37, 1.95, 30.98], [4.54, 3.97, 30.18], [2.21, 3.97, 29.37], [-1.28, 5.98, 41.45], [-0.12, 3.97, 40.64], [1.05, 5.98, 39.84], [-1.28, 5.98, 39.03], [-0.12, 3.97, 38.23], [1.05, 5.98, 37.42], [-1.28, 5.98, 36.62], [-0.12, 3.97, 35.81], [1.05, 5.98, 35.01], [-1.28, 5.98, 34.2], [-0.12, 3.97, 33.4], [1.05, 5.98, 32.59], [-1.28, 5.98, 31.79], [-0.12, 3.97, 30.98], [1.05, 5.98, 30.18], [-1.28, 5.98, 29.37]], "relaxed_positions_A": [[-0.0, 4.03, 6.87], [5.24, 1.0, 6.56], [3.5, 4.04, 6.55], [1.74, 1.01, 6.56], [3.49, 6.05, 7.92], [-1.78, 5.07, 9.38], [-0.0, 1.97, 9.38], [1.79, 5.06, 9.38], [3.49, 2.02, 9.43], [0.0, 0.0, 12.25], [1.77, 3.01, 12.27], [3.49, 0.03, 12.27], [5.22, 3.01, 12.27], [3.49, 2.02, 13.67], [5.22, 1.02, 15.08], [3.49, 4.01, 15.08], [1.77, 1.02, 15.08], [0.0, 4.03, 15.1], [3.49, 2.02, 17.95], [-1.72, 5.03, 17.97], [0.0, 2.04, 17.97], [1.72, 5.03, 17.97], [0.0, 4.03, 19.38], [1.72, 3.04, 20.79], [0.0, 6.02, 20.79], [-1.72, 3.04, 20.79], [0.0, 0.0, 20.8], [-0.05, 4.02, 23.32], [5.43, 1.35, 23.94], [2.98, 4.06, 23.95], [1.84, 0.59, 23.87], [3.44, 6.04, 25.45], [-2.13, 4.02, 27.78], [0.9, 2.25, 27.79], [1.0, 5.76, 27.78], [3.4, 1.96, 26.12], [5.72, 1.95, 41.35], [3.39, 5.98, 40.55], [1.06, 1.95, 39.74], [5.72, 1.95, 38.94], [3.39, 5.98, 38.13], [1.06, 1.95, 37.33], [5.72, 1.95, 36.52], [3.39, 5.98, 35.72], [1.06, 1.95, 34.91], [5.72, 1.95, 34.1], [3.39, 5.98, 33.27], [1.06, 1.95, 32.48], [5.72, 1.95, 31.65], [3.39, 5.99, 30.8], [1.07, 1.94, 30.13], [5.77, 2.01, 29.24], [2.23, 3.97, 41.35], [3.39, 1.95, 40.55], [4.55, 3.97, 39.74], [2.23, 3.97, 38.94], [3.39, 1.95, 38.13], [4.55, 3.97, 37.33], [2.23, 3.97, 36.52], [3.39, 1.95, 35.72], [4.55, 3.97, 34.91], [2.23, 3.97, 34.1], [3.39, 1.95, 33.28], [4.55, 3.97, 32.48], [2.22, 3.97, 31.65], [3.39, 1.95, 30.81], [4.54, 3.97, 30.13], [2.15, 3.98, 29.24], [-1.27, 5.98, 41.35], [-0.1, 3.97, 40.55], [1.06, 5.98, 39.74], [-1.27, 5.98, 38.94], [-0.1, 3.97, 38.13], [1.06, 5.98, 37.33], [-1.27, 5.98, 36.52], [-0.1, 3.97, 35.72], [1.06, 5.98, 34.91], [-1.27, 5.99, 34.1], [-0.1, 3.97, 33.28], [1.06, 5.99, 32.48], [-1.27, 5.98, 31.66], [-0.1, 3.97, 30.84], [1.07, 6.0, 30.13], [-1.24, 5.92, 29.25]], "largest_force_eV_per_A": 0.064}, "notes_on_the_results": {"warnings": ["The Fermi level has reached r²SCAN's own conduction band, whose carriers hold it back, so the barriers are less sure. The edges are read just behind the relaxed atoms.", "A negative barrier's size isn't reliable, since the edges were corrected after the charge had settled, and the k-mesh misses the band's extremum. It means that there is little or no barrier, and that the other is about the gap.", "The joined cell has rearranged, moving an atom of Cl in K₂SnCl₆ by 1.7 Å, and another search could end elsewhere.", "The crystals have begun to react or mix, and the values include that. These atoms have lost at least half of their shortest bonds to their own crystal, and are bonded to the other: 3 Cl of K₂SnCl₆ (from Sn to Fe)."]}, "run_times": ["structure search with the learned potential PET-MAD and D3 (84 atoms): 172 s on 16 vCPUs (Intel Xeon).", "r²SCAN+rVV10 potentials and edges of a bulk crystal in our DFT code (9 atoms): 5 s on 16 vCPUs (AMD EPYC).", "HSE06 band edges of a bulk crystal in our DFT code (9 atoms): 8 s on 16 vCPUs (AMD EPYC).", "r²SCAN+rVV10 relaxation of a slab in our DFT code, 9 runs (36 to 84 atoms): 69 to 4,494 s each on 16 vCPUs (Intel Xeon).", "r²SCAN+rVV10 single point of a slab in our DFT code, 3 runs (84 atoms): 398 to 1,237 s each on 60 vCPUs (AMD EPYC, Intel Xeon).", "r²SCAN+rVV10 single point of a slab in our DFT code, 4 runs (36 to 48 atoms): 67 to 370 s each on 16 vCPUs (Intel Xeon)."]}